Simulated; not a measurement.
{"film": "amorphous Ga–Zn oxide (Ga:Zn = 1:5)", "defect": "an oxygen vacancy", "series": "Oxygen vacancies in amorphous Ga–Zn oxide (Ga:Zn = 1:5), from site to site", "method": "Plane-wave PAW DFT in our DFT code, at the one k-point (¼, ¼, ¼) and at the film's own fixed lattice. r²SCAN found the structures, with the middle of a smooth cutoff at 330 eV in the searches and then at 540 eV. HSE06, DD-PBE0 and HISS are single points at those structures, at 510 eV. DD-PBE0 has 1/ε∞ = 0.288 of exact exchange, by the film's calculated ε∞, and HISS is a double range-separated hybrid. An even number of electrons was relaxed without spin, and then tested for a lower magnetic state in r²SCAN, but in the hybrids only at saddles with a narrow gap. \"HSE06, relaxed\" is no single point, but has each structure converged again in HSE06. At each charge DFT relaxed starting structures about the site, and for a full shell that stayed there a learned potential proposed more. The lowest form at the site was taken, which needn't be the lowest in the cell. Where hops were searched, it then settled, step by step, into any lower minimum that it reaches with its electrons kept, either over less than 0.2 eV or, if that minimum is no hop away, by a way no higher than its lowest hop. Values are for the settled form unless they say otherwise. A vacancy lies at that O site of the perfect film which is left over when all O are matched to those by the least movement, so it can move while trapped electrons stay on some of the same metals. An ionised one often settles at another site, and its main level then includes that move. Annealing, which wasn't done, would let an ionised one find lower sites and the glass close up further about it, and so raise its levels. A hop moves an O or H by over 1.5 Å to another site, or changes what an H is bonded to. It keeps any trapped electrons at every minimum and saddle on its way, and in r²SCAN has a barrier back of at least 0.15 eV. Its barrier is r²SCAN's highest saddle over the start, with no zero-point energy or correction for images. Where it has several, those within 0.1 eV of that one were tested too, and some lower ones, as where its prefactor is large. Its rate adds the waiting time over any of them that lengthens the wait by a quarter or more in some method. An untested one may still be the slowest. A rate is along that one way, and counts no time in any minimum but the start. A hop's end may fall further. A single hop may be undone, so these aren't the activation energies of diffusion. Climbing-image nudged elastic bands (NEBs) ran towards the likeliest neighbouring minima. A saddle was sought at each hump, and any that converged was relaxed down both sides, until saddles, or NEBs with no hump, joined the two ends, or a few rounds had run. The lowest hops found are given, with each sort of end in turn. Rates are from harmonic transition-state theory with quantum modes and no thermal expansion, times Skodje and Truhlar's tunnelling factor for a parabolic barrier. A prefactor is one saddle's rate divided by exp(−barrier/kT), so it includes the zero-point energy, which the barrier leaves out. Every method's rate has r²SCAN's prefactor, in which any other mode within 15 cm⁻¹ of zero counts as 15. The modes are the whole cell's, at the lower cutoff. Structures and charges are r²SCAN's. In, Ga and Zn count as bonded to O within 2.65, 2.35 and 2.5 Å, and to H within 2.45, 2.2 and 2.25. A bond to O is broken or made if it passes that by 0.15 Å on both sides. Coordinates are in Å from the O, the vacant site, the H or the middle of two H.", "film's_making": "The film is modelled by 7 cubic, periodic and stoichiometric cells of 150 atoms, with no surface and no hydrogen of their own. A learned potential cooled each from a melt, at 30 K/ps from 1,900 to 700 K, at no pressure. Most compositions were cooled more slowly, but those like this one then tend to crystallise. 1 more of this film's cells was dropped for beginning to crystallise. r²SCAN relaxed the cells to zero pressure, though a cube keeps a shear stress of about 1 GPa, and aged them: it put a vacancy (neutral, and +2) or a proton at each O, or a hydride beside each metal atom, relaxed, undid that and relaxed again, and kept any form that was over 0.04 eV lower with no O–O or metal–metal bond. A wider search can still find lower ones. A sputtered or ALD film isn't made so, and its structure may differ.", "known_errors": "At 34 sites r²SCAN's search was repeated with twice the effort and another seed. Of their 50 lowest barriers, 37 stayed within 0.05 eV. The rest moved by a median of 24%, and three several-fold, mostly as the defect began in another form. At the full cutoff and with opposite finite differences, 12 hops' r²SCAN prefactors moved by 0.08 of a decade (root mean square; 20%), but the harmonic approximation itself wasn't tested. Converged again in cells eight times as large, in r²SCAN at the lower cutoff, 61 barriers moved by 0.10 eV (root mean square; 12% of their mean), and most where the defect rearranges the film widely. Nine more had saddles whose filled level lay over r²SCAN's conduction edge or within 0.3 eV of it, and at least four of those ionised. Even with their electrons kept at the defect, the nine fell by 25% on average (17% in HSE06 at those structures), and two by over 75%. At the same structures, 31 r²SCAN barriers differed in VASP by 0.05 eV (root mean square; 6%). Against the RPA at the same structures, 36 barriers of defects with H were on average 12% lower in r²SCAN, and 7 to 8% in HSE06 and DD-PBE0, while HISS's scattered by 12%. For 24 of bare vacancies, the root mean square difference was 5% in HSE06 and DD-PBE0, 10% in r²SCAN and 14% in HISS. ", "lab_check": "We found no measured barrier or rate that is known to be this defect's, so these values are unchecked. Models of films' anneals and transistors' drift that were built on like calculations have missed their tests against measurements.", "cell": {"atoms": "Ga12 Zn60 O78", "side_Å": 12.41, "film's_density_g/cm³": 5.27}, "site": "cell 3, site 90 (Zn4), an O that was chosen at random, apart from its cell's others", "charges": [{"charge": "+2", "start": {"vacant_O_site_in_the_perfect_film,_which_isn't_the_chosen_one": {"its_metals_(and_how_many_O_each_has)": "Ga at 1.86 Å (4 O), Zn at 1.89 Å (4 O), Zn at 1.97 Å (4 O), Zn at 2.15 Å (5 O)", "Bader_charge_e": -1.31, "electron's_potential_energy_over_the_mean_at_O_eV": 0.27}}, "search": "18 relaxations at neighbouring places, 79 NEBs and 69 saddles, after pooling with another search in this cell", "hops": [{"hop": "the vacancy moves", "saddles_on_the_way": 2, "film's_change": {"furthest_move": "O by 1.54 Å", "move_over_0.5_Å": "7 O, 7 Zn and 1 Ga", "bonds_broken": "8 Zn–O", "bonds_made": "1 Ga–O and 8 Zn–O"}, "saddle": {"its_unstable_mode_moves_most": "O", "moving_O's_metals": "Ga at 1.83 Å (4 O), Zn at 1.87 Å (3 O)", "atoms_within_3.5_Å_of_the_moving_O_xyz": "O 0.00 0.00 0.00; Ga 0.47 1.08 1.40; Zn -0.37 -1.83 0.19; Zn 2.63 -0.56 -0.82; Zn -2.42 0.44 1.37; O -1.11 1.29 2.49; Zn 0.43 -0.83 -2.87; O 2.02 0.70 2.27; O 0.79 2.91 1.11; O -2.29 -2.33 -0.15; O 0.57 -3.20 1.02", "imaginary_wavenumber_cm⁻¹": 150}, "end": {"metals_about_the_emptied_site": "Zn3"}, "end_over_the_start_eV": {"r²SCAN": 0.29, "HSE06": 0.26, "DD-PBE0": 0.21, "HISS": 0.13, "HSE06, relaxed": 0.26}, "barrier_eV": {"r²SCAN": 0.76, "HSE06": 0.76, "DD-PBE0": 0.73, "HISS": 0.72, "HSE06, relaxed": 0.76}, "barrier's_range_across_methods": {"eV": 0.04, "percent_of_their_mean": 5}, "zero-point_change_eV": 0.02, "rates": {"100 °C": {"prefactor_THz": 11.0, "log10_of_the_rate_per_second": {"r²SCAN": 2.7, "HSE06": 2.8, "DD-PBE0": 3.1, "HISS": 3.2, "HSE06, relaxed": 2.8}, "range_in_decades": 0.5}, "250 °C": {"prefactor_THz": 13.0, "log10_of_the_rate_per_second": {"r²SCAN": 5.7, "HSE06": 5.8, "DD-PBE0": 6.1, "HISS": 6.1, "HSE06, relaxed": 5.8}, "range_in_decades": 0.4}, "400 °C": {"prefactor_THz": 14.0, "log10_of_the_rate_per_second": {"r²SCAN": 7.4, "HSE06": 7.5, "DD-PBE0": 7.7, "HISS": 7.7, "HSE06, relaxed": 7.5}, "range_in_decades": 0.3}}}, {"hop": "the vacancy moves", "saddles_on_the_way": 3, "at_the_highest": "a rearrangement on the way", "film's_change": {"furthest_move": "O by 2.61 Å", "move_over_0.5_Å": "6 O, 1 Ga and 4 Zn", "bonds_broken": "2 Ga–O and 5 Zn–O", "bonds_made": "2 Ga–O and 7 Zn–O"}, "saddle": {"its_unstable_mode_moves_most": "O", "moving_O's_metals": "Zn at 1.78 Å (3 O), Zn at 1.90 Å (4 O), Zn at 1.95 Å (4 O)", "atoms_within_3.5_Å_of_the_moving_O_xyz": "O 0.00 0.00 0.00; Zn 0.02 0.73 -1.63; Zn 0.26 -1.16 1.48; Zn 1.09 1.33 0.93; O 0.43 0.59 2.68; O 0.19 2.98 0.40; O 0.63 -2.10 -2.15; O -1.19 -2.40 1.62; O 1.94 0.76 -2.48; O 2.00 -1.93 1.70; O -1.18 1.99 -2.37; O 2.97 1.49 0.36", "imaginary_wavenumber_cm⁻¹": 52}, "end": {"metals_about_the_emptied_site": "Zn4"}, "end_over_the_start_eV": {"r²SCAN": 0.33, "HSE06": 0.33, "DD-PBE0": 0.31, "HISS": 0.29, "HSE06, relaxed": 0.33}, "barrier_eV": {"r²SCAN": 0.89, "HSE06": 0.86, "DD-PBE0": 0.85, "HISS": 0.86}, "barrier's_range_across_methods": {"eV": 0.05, "percent_of_their_mean": 5}, "zero-point_change_eV": 0.03, "rates": {"100 °C": {"prefactor_THz": 2.7, "log10_of_the_rate_per_second": {"r²SCAN": 0.4, "HSE06": 0.8, "DD-PBE0": 1.0, "HISS": 0.9}, "range_in_decades": 0.6}, "250 °C": {"prefactor_THz": 3.3, "log10_of_the_rate_per_second": {"r²SCAN": 3.9, "HSE06": 4.2, "DD-PBE0": 4.4, "HISS": 4.3}, "range_in_decades": 0.4}, "400 °C": {"prefactor_THz": 3.5, "log10_of_the_rate_per_second": {"r²SCAN": 5.9, "HSE06": 6.1, "DD-PBE0": 6.2, "HISS": 6.1}, "range_in_decades": 0.3}}, "notes": ["At the saddle, a run in relaxed HSE06 failed."]}, {"hop": "the vacancy moves", "saddles_on_the_way": 6, "at_the_highest": "a rearrangement on the way", "film's_change": {"furthest_move": "O by 2.73 Å", "move_over_0.5_Å": "11 O, 9 Zn and 1 Ga", "bonds_broken": "2 Ga–O and 10 Zn–O", "bonds_made": "2 Ga–O and 15 Zn–O"}, "saddle": {"its_unstable_mode_moves_most": "Ga", "moving_O's_metals": "Zn at 1.87 Å (4 O), Zn at 1.88 Å (3 O), Zn at 2.02 Å (4 O)", "atoms_within_3.5_Å_of_the_moving_O_xyz": "O 0.00 0.00 0.00; Zn 1.86 0.19 -0.13; Zn -1.50 0.73 0.87; Zn 0.05 -1.88 0.72; Ga -0.01 0.68 -2.50; O 1.84 -2.14 -0.13; O 1.74 1.03 -2.10; O -1.23 -0.62 -2.60; O -2.93 -0.45 0.65; O -1.38 -2.92 -0.08; O -1.23 2.29 1.96; O 1.47 2.97 0.03", "imaginary_wavenumber_cm⁻¹": 111}, "end": {"metals_about_the_emptied_site": "Zn4"}, "end_over_the_start_eV": {"r²SCAN": 0.41, "HSE06": 0.43, "DD-PBE0": 0.4, "HISS": 0.48, "HSE06, relaxed": 0.43}, "barrier_eV": {"r²SCAN": 1.24, "HSE06": 1.37, "DD-PBE0": 1.42, "HISS": 1.64, "HSE06, relaxed": 1.37}, "barrier's_range_across_methods": {"eV": 0.4, "percent_of_their_mean": 28}, "zero-point_change_eV": -0.07, "other_saddles_that_slow_it": [{"over_r²SCAN's_highest_eV": {"r²SCAN": 0.0, "HSE06": -0.03, "DD-PBE0": -0.06, "HISS": -0.13}, "imaginary_wavenumber_cm⁻¹": 35, "zero-point_change_eV": -0.03, "prefactor_THz": {"100 °C": 9.0, "250 °C": 8.3, "400 °C": 8.0}}, {"over_r²SCAN's_highest_eV": {"r²SCAN": -0.06, "HSE06": -0.1, "DD-PBE0": -0.14, "HISS": -0.25}, "imaginary_wavenumber_cm⁻¹": 48, "zero-point_change_eV": -0.01, "prefactor_THz": {"100 °C": 4.7, "250 °C": 4.7, "400 °C": 4.7}}], "rates": {"100 °C": {"prefactor_THz": 39.0, "log10_of_the_rate_per_second": {"r²SCAN": -4.0, "HSE06": -5.4, "DD-PBE0": -5.7, "HISS": -8.5, "HSE06, relaxed": -5.4}, "range_in_decades": 4.5}, "250 °C": {"prefactor_THz": 29.0, "log10_of_the_rate_per_second": {"r²SCAN": 0.7, "HSE06": -0.3, "DD-PBE0": -0.5, "HISS": -2.4, "HSE06, relaxed": -0.3}, "range_in_decades": 3.1}, "400 °C": {"prefactor_THz": 26.0, "log10_of_the_rate_per_second": {"r²SCAN": 3.3, "HSE06": 2.6, "DD-PBE0": 2.4, "HISS": 1.0, "HSE06, relaxed": 2.5}, "range_in_decades": 2.3}}, "notes": ["Its rates count the other saddles given too, while the barrier and the prefactor beside them are those of r²SCAN's highest alone. A height over it is from single points at both saddles, as the search left them, with spin tested only at a narrow gap. Relaxed HSE06 takes HSE06's."]}]}, {"charge": "0", "start": {"vacant_O_site_in_the_perfect_film": {"its_metals_(and_how_many_O_each_has)": "Zn at 1.93 Å (4 O), Zn at 1.96 Å (4 O), Zn at 1.99 Å (5 O), Zn at 2.10 Å (5 O)", "Bader_charge_e": -1.29, "electron's_potential_energy_over_the_mean_at_O_eV": 0.43}, "trapped_electrons": {"of_the_highest_filled_level": "Zn with 3 O has 20% (and gains 0.53 e), Zn with 3 O has 19% (and gains 0.48 e)", "closest_of_those_metals": "Zn–Zn at 2.38 Å, against 3.06 in the perfect film"}}, "search": "13 relaxations at neighbouring places, 17 NEBs and 21 saddles", "ionising": "It can give electrons to the conduction band. In r²SCAN the lowest such way found has its top 0.55 eV over the start. That is only an upper bound, and has no rate, since the band lies well over its true edge at this k-point.", "hops": "None with a converged saddle and its electrons trapped all the way was found within about 3.5 eV, which doesn't show that there is none."}], "note_on_the_runs": "A run of rough relaxations has up to four, with the time of all and the steps of the longest.", "run_times": ["rough r²SCAN relaxations of a search, in our DFT code, 10 runs (149 atoms): 93 to 885 s each on 4 vCPUs (AMD EPYC, AMD EPYC 9755, Intel Xeon).", "rough r²SCAN bands, with their saddles and descents, in our DFT code, 81 runs (149 atoms): 66 to 3,252 s each on 8 vCPUs (AMD EPYC, AMD EPYC 9755, Intel Xeon).", "rough r²SCAN bands, with their saddles and descents, in our DFT code, 15 runs (149 atoms): 125 to 1,714 s each on 4 vCPUs (AMD EPYC, Intel Xeon).", "a rough r²SCAN saddle and its descents, in our DFT code, 10 runs (149 atoms): 186 to 509 s each on 4 vCPUs (AMD EPYC, AMD EPYC 9755, Intel Xeon).", "r²SCAN saddle search and single point, in our DFT code, 4 runs (149 atoms): 262 to 503 s each on 8 vCPUs (AMD EPYC 9755, Intel Xeon).", "single points in HSE06, DD-PBE0, HISS, with the search for lower states, in our DFT code, 6 runs (149 atoms): 34 to 52 s each on one H100.", "HSE06 saddle search and single point, in our DFT code, 2 runs (149 atoms): 21 s each on one H100.", "r²SCAN relaxation and single point, in our DFT code, 3 runs (149 atoms): 282 to 309 s each on 8 vCPUs (AMD EPYC 9755, Intel Xeon).", "HSE06 relaxation and single point, in our DFT code, 3 runs (149 atoms): 18 to 19 s each on one H100.", "the whole cell's rough r²SCAN force constants, by finite differences, in our DFT code, 6 runs (149 atoms): 127 to 203 s each on one H100.", "single points in r²SCAN, HSE06, DD-PBE0, HISS, with the search for lower states, in our DFT code, 3 runs (149 atoms): 35 to 36 s each on one H100."]}